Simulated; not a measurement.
{"formula": "V3Ag", "space_group": "Cmmm", "property": "orbital make-up of the electronic states", "method": {"name": "r²SCAN, with Löwdin's projections of the states", "program": "our DFT code", "known_error": "In our tests on 61 crystals, our DFT code and VASP agreed within 0.05 eV on a centre and 1 point on a share nine times in ten, but another choice of orbitals often changes a share by 10 to 60% of itself, and typically moves a centre by 0.1 eV, or by 0.3 for an early metal's d and 0.7 for a metal's p."}, "notes": ["Our DFT code projects the states on free atoms' orbitals, made orthogonal by Löwdin's method, and our own script averages over energy, so counts and shares are approximate.", "A shell's centre is the mean energy of the middle 80% of its filled states, over all its element's atoms, and its marks are the means around their 10% and 90% points. Its count includes its share of the bonds, so a formally empty shell has one too.", "Energies are from the Fermi level, and states are counted down to −12 eV, or −17 for V 3d. A shell may have gaps between its marks, so its centre is a mean and needn't be a level. Weight in a distant band can pull a mark far out, and the centre too.", "Densities of states are of both spins, and are converged to about 5%, except beside narrow peaks and in dips. Those at the Fermi level are averaged over about 0.1 eV, so beside a steep edge they take in its tail.", "The rest of the states lies in shells that aren't named, such as most elements' outer s, or in no orbital, as between the atoms. Most metals' empty p shells aren't projected on, so their neighbours' counts and shares take in part of that weight."], "caution": "The crystal's structure or ground state is in some doubt; see the notes after the results.", "structure": {"cell": {"a": 3.078, "b": 4.295, "c": 8.702}, "sites": [["V", "2a", 0, 0, 0], ["V", "4l", 0, 0.5, 0.2302], ["Ag", "2d", 0, 0, 0.5]], "relaxed_in": "r²SCAN", "starting_structure": "a guess, made by putting other elements into a known structure and scaling its cell"}, "values": {"filled_shells": {"V 3d": {"electrons_per_atom": 4.0, "centre_eV": -1.46, "lower_mark_eV": -3.0, "upper_mark_eV": -0.3}, "Ag 4d": {"electrons_per_atom": 9.8, "centre_eV": -5.31, "lower_mark_eV": -6.6, "upper_mark_eV": -3.7}}, "states_at_the_fermi_level_per_eV_per_atom": 0.93, "mean_states_per_eV_per_atom_in_ranges_from_the_fermi_level": {"−1.5 to 0 eV": 1.32, "−0.3 to 0 eV": 1.0, "0 to 0.3 eV": 0.93, "0 to 1.5 eV": 0.87}, "shares_at_the_fermi_level_percent": {"V 3d": 82, "Ag 4d": 3, "the rest": 15}, "states_at_the_fermi_level_per_eV_per_atom_of_its_element": {"V 3d": 1.02, "Ag 4d": 0.094}}, "ground_state": {"method": "r²SCAN", "program": "our DFT code", "energy_above_hull_meV_per_atom": 147, "magnetic_order": "antiferromagnetic", "kind_of_order_is_decided_in_this_method": false}, "notes_on_the_results": {"notes": ["Within 1.5 eV of the Fermi level the density of states, per eV and atom and averaged over about 0.1 eV, is highest (1.68) at −1.40 eV. It stays above half of that from −1.73 to +0.78 eV, which reaches beyond those 1.5 eV. Within 1.5 eV of the Fermi level it is lowest (0.68) at +1.00 eV.", "The remaining notes are on the crystal's structure and ground state.", "The magnetic order is undecided, since the lowest states are too close to rank with confidence. DFT often gives a metal weak moments that the real one lacks, so this one's may not be real.", "In its magnetic order, a distortion strains the crystal by up to 0.6%, which is averaged out in the structure that is given."]}, "run_times": {"this_property": ["Our DFT code, r²SCAN single point with density of states (8 atoms, 392 k-points, 2,600-point k-mesh for the density of states, spin-polarised): 60 s on 16 vCPUs (AMD EPYC)."]}}